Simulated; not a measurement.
{"formula": "La2RuAl", "space_group": "P6_3cm", "property": "orbital make-up of the electronic states", "method": {"name": "r²SCAN, with Löwdin's projections of the states", "program": "our DFT code", "known_error": "In our tests on 61 crystals, our DFT code and VASP agreed within 0.05 eV on a centre and 1 point on a share nine times in ten, but another choice of orbitals often changes a share by 10 to 60% of itself, and typically moves a centre by 0.1 eV, or by 0.3 for an early metal's d and 0.7 for a metal's p."}, "notes": ["Our DFT code projects the states on free atoms' orbitals, made orthogonal by Löwdin's method, and our own script averages over energy, so counts and shares are approximate.", "A shell's centre is the mean energy of the middle 80% of its filled states, over all its element's atoms, and its marks are the means around their 10% and 90% points. Its count includes its share of the bonds, so a formally empty shell has one too.", "Energies are from the Fermi level, and states are counted down to −12 eV, or −17 for La 5d and Al 3p. A shell may have gaps between its marks, so its centre is a mean and needn't be a level. Weight in a distant band can pull a mark far out, and the centre too.", "Densities of states are of both spins, and are converged to about 5%, except beside narrow peaks and in dips. Those at the Fermi level are averaged over about 0.1 eV, so beside a steep edge they take in its tail.", "The rest of the states lies in shells that aren't named, such as most elements' outer s, or in no orbital, as between the atoms. Most metals' empty p shells aren't projected on, so their neighbours' counts and shares take in part of that weight.", "The d shell of La is wide enough to take in part of the neighbours' states, so its weight in the filled states and at the Fermi level can be too high.", "The f shell of La is empty in the free atom, so its count is mixed in from other states, and its weight in the filled states and at the Fermi level depends much on the projection."], "values": {"filled_shells": {"La 5d": {"electrons_per_atom": 2.3, "centre_eV": -1.84, "lower_mark_eV": -4.3, "upper_mark_eV": -0.3}, "La 4f": {"electrons_per_atom": 0.2, "centre_eV": -1.39, "lower_mark_eV": -2.8, "upper_mark_eV": -0.2}, "Ru 4d": {"electrons_per_atom": 7.4, "centre_eV": -1.89, "lower_mark_eV": -2.9, "upper_mark_eV": -0.8}, "Al 3p": {"electrons_per_atom": 2.0, "centre_eV": -1.81, "lower_mark_eV": -3.2, "upper_mark_eV": -0.3}}, "states_at_the_fermi_level_per_eV_per_atom": 1.01, "mean_states_per_eV_per_atom_in_ranges_from_the_fermi_level": {"−1.5 to 0 eV": 0.87, "−0.3 to 0 eV": 0.85, "0 to 0.3 eV": 0.76, "0 to 1.5 eV": 0.71}, "shares_at_the_fermi_level_percent": {"La 5d": 47, "Al 3p": 18, "Ru 4d": 18, "La 4f": 7, "the rest": 10}, "states_at_the_fermi_level_per_eV_per_atom_of_its_element": {"La 5d": 0.96, "La 4f": 0.14, "Ru 4d": 0.71, "Al 3p": 0.74}}, "structure": {"cell": {"a": 7.988, "c": 10.622}, "sites": [["La", "6c", 0.2628, 0, 0], ["La", "6c", 0.4113, 0, 0.2989], ["Ru", "6c", 0.3398, 0, 0.6499], ["Al", "2a", 0, 0, 0.2376], ["Al", "4b", "1/3", "2/3", 0.0889]], "relaxed_in": "r²SCAN", "starting_structure": "a guess, made by putting other elements into another crystal's structure, and relaxing or resizing it with learned potentials"}, "ground_state": {"method": "r²SCAN", "program": "our DFT code", "energy_above_hull_meV_per_atom": 30, "magnetic_order": "none"}, "notes_on_the_results": {"notes": ["Within 1.5 eV of the Fermi level the density of states, per eV and atom and averaged over about 0.1 eV, is highest (1.29) at the lower end of that range. Within 1.5 eV of the Fermi level it is lowest (0.38) at +0.35 eV."]}, "run_times": {"this_property": ["Our DFT code, r²SCAN single point with density of states (24 atoms, 100 k-points, 700-point k-mesh for the density of states): 2.3 min on 16 vCPUs (Intel Xeon)."]}}